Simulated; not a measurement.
{"property": "nucleation of a metal on a surface: a small cluster, flat against heaped", "metal": "Ta", "atoms": 5, "substrate": "W(110)", "series": ["Ta clusters on W(110), by the number of atoms", "Clusters of 5 atoms on W(110), by the metal", "Clusters of 5 Ta atoms, by the substrate"], "slab": "The slab was cut from the bulk crystal, and its lowest 48 atoms are held. Its cell has 96 atoms.", "method": "Plane-wave PAW DFT, with a dipole correction, a 3×3 k-mesh and 0.15 eV of Gaussian smearing, from which the energies are extrapolated to none. r²SCAN+rVV10 (cutoff 450 eV) chose the structures. RPBE (420 eV) and PBEsol (420 eV) relaxed those again wherever they give a value, with no wider search. Each of these has its own lattice constant. In the DFT code each final energy had a search for lower electronic states with collinear spins, which doesn't try every magnetic order. There is no spin–orbit, zero-point or thermal term, and no vibrations were calculated. The free atom is in each method's lowest state, which needn't be the real atom's.", "search": "The learned potentials PET-MAD-S v1.6.0 and PET-OMat-S v1.0.0 (with D3) relaxed 200 random, grown and altered starts, and any that split or came within 4.3 Å of its periodic image was dropped. r²SCAN+rVV10 at 450 eV on a 2×2 k-mesh shifted off Γ began to relax 12 of their low structures, and went on with 4, of which 2 had the full settings. A potential also chose some of the relaxations' steps, but every structure here ends on DFT's own forces (at most 0.06 eV/Å, or 0.08 in the other relaxed methods).", "definitions": "A cluster is heaped if an atom sits on top of others, or stands over 1.2 Å above one and clearly further from the slab, so an upright one counts. Any other is called flat, and can be tilted, puckered or even three-dimensional. Either may be a saddle. One under which a bond of the slab has parted counts apart, as reacted. Reactions, alloying and defects weren't searched for. But for their difference, the energies are of the lower of flat and heaped, and a positive binding is a gain.", "known_errors": "This method missed our own marks against measurements. In r²SCAN+rVV10, dimers' binding on metals had a median error of 47% (0.09 eV; always guessing the measured median gives 34%), too strong in 6 of 14, with the right sign in 10 of 11 changes over 0.1 eV. Lone atoms' binding, nearly all on metals, had a median error of 26% (0.53 eV; always guessing the measured median gives 15%), too strong in 21 of 26, with the right sign in 48 of 62 changes over 0.1 eV. Whether the flat cluster of six is the lower gave the observed wetting in 50 of 59 pairs, and wrongly said 'wets' in 9 and 'does not wet' in 0, while guessing that metals alone are wetted gets 50. No nitride, silica or passivated face was among these. A search of twice the effort from another seed, on 25 random pairs of this sort, ended over 0.1 eV lower for 8 of 129 structures and as much higher for 1 (by at most 1.2 eV, or 11% of that one's binding against free atoms). It found 6 forms that the first hadn't, and missed 3. With a denser mesh (and a metal one layer thicker) or a wider sheet, the binding per atom of 12 clusters of four against free atoms moved by at most 0.09 eV (2%). Heaped less flat moved by at most 0.11 eV (10% of its mean size), but for one case whose new search missed the lowest heap, by 2.0 eV.", "energies_eV": {"heaped less flat, for the whole cluster (positive if flat is lower)": {"r²SCAN+rVV10": 1.67, "RPBE": 1.52, "PBEsol": 1.65}, "binding per atom, against lone adatoms": {"r²SCAN+rVV10": 0.54, "RPBE": 0.46, "PBEsol": 0.59}, "binding of the last atom, against a lone adatom": {"r²SCAN+rVV10": 0.61, "RPBE": 0.45, "PBEsol": 0.61}, "energy per atom over the bulk metal": {"r²SCAN+rVV10": 0.37, "RPBE": 0.32, "PBEsol": 0.4}, "binding per atom, against free atoms": {"r²SCAN+rVV10": 7.93, "RPBE": 7.15, "PBEsol": 8.53}, "binding against two clusters, of 3 and 2 atoms": {"r²SCAN+rVV10": 1.03, "RPBE": 0.87, "PBEsol": 1.1}}, "agreement_on_the_sign": {"heaped less flat, for the whole cluster (positive if flat is lower)": "all 3 methods agree", "binding per atom, against lone adatoms": "all 3 methods agree"}, "structures_in_r²SCAN+rVV10": {"surface_cell_ang": [[10.95, -7.74], [7.3, 10.33]], "flat": {"shape": "planar", "raised_atoms": 0, "distances_between_neighbours_ang": [2.75, 2.76, 2.77, 2.81, 2.86, 2.97, 3.04], "each_atom's_nearest_in_the_slab_ang": ["W 2.59, W 2.70", "W 2.65, W 2.71", "W 2.58, W 2.68, W 2.95", "W 2.58, W 2.61", "W 2.56, W 2.63, W 2.87"], "heights_over_the_clean_slab's_highest_atom_but_H_ang": [2.11, 2.19, 2.1, 2.11, 2.03], "largest_move_of_a_slab_atom_but_H_ang": 0.1, "bader_charge_e": 1.07, "atoms'_Hirshfeld_moments_muB": [0.4, 0.3, 0.4, 0.4, 0.1], "moment_of_the_cell_muB": 1.8, "work_function_eV": 3.99, "binding_within_the_cluster_lifted_off_and_frozen_eV": 15.22, "binding_of_that_frozen_cluster_to_the_slab_eV": 24.46, "distance_to_its_periodic_image_ang": 8.4, "atoms_from_its_middle_ang": ["Ta 1.62 1.49 0.00", "Ta -0.11 -1.01 0.08", "Ta -1.24 1.52 -0.01", "Ta 2.64 -1.07 0.00", "Ta -2.91 -0.93 -0.08"], "nearest_slab_atoms_ang": ["W -1.97 0.26 -2.14", "W 3.52 0.26 -2.03", "W 0.76 0.23 -2.09", "W 1.67 -2.37 -2.04", "W -3.81 -2.36 -2.10", "W -0.14 2.85 -2.06", "W 2.61 2.84 -2.11", "W -1.09 -2.37 -2.05", "W -4.70 0.23 -2.01", "W -2.89 2.86 -2.05", "W 4.42 -2.35 -2.05"]}, "heaped": {"shape": "three-dimensional", "raised_atoms": 1, "distances_between_neighbours_ang": [2.46, 2.46, 2.61, 2.61, 3.08, 3.08, 3.08, 3.08], "each_atom's_nearest_in_the_slab_ang": ["W 2.62, W 2.62, W 3.00", "W 2.48, W 2.81", "W 3.26", "W 2.48, W 2.81", "W 2.62, W 2.62, W 3.00"], "heights_over_the_clean_slab's_highest_atom_but_H_ang": [2.17, 2.08, 3.43, 2.08, 2.17], "largest_move_of_a_slab_atom_but_H_ang": 0.17, "bader_charge_e": 1.13, "atoms'_Hirshfeld_moments_muB": [0.0, 0.0, 0.0, 0.0, 0.0], "moment_of_the_cell_muB": 0.0, "work_function_eV": 3.99, "binding_within_the_cluster_lifted_off_and_frozen_eV": 17.09, "binding_of_that_frozen_cluster_to_the_slab_eV": 20.91, "distance_to_its_periodic_image_ang": 8.5, "atoms_from_its_middle_ang": ["Ta -1.87 1.32 -0.22", "Ta 1.19 1.68 -0.31", "Ta 0.00 0.00 1.04", "Ta -1.19 -1.68 -0.31", "Ta 1.87 -1.32 -0.22"], "nearest_slab_atoms_ang": ["W -1.88 -2.66 -2.48", "W 1.88 2.66 -2.48", "W 2.75 0.03 -2.28", "W 0.88 -2.60 -2.28", "W -2.75 -0.03 -2.28", "W -0.88 2.60 -2.28", "W 0.00 0.00 -2.22", "W 3.64 -2.57 -2.30", "W -3.64 2.57 -2.30"]}}, "lone_adatom": {"binding_against_the_free_atom_eV": {"r²SCAN+rVV10": 7.39, "RPBE": 6.69, "PBEsol": 7.94}, "in_r²SCAN+rVV10": {"each_atom's_nearest_in_the_slab_ang": ["W 2.52, W 2.52, W 2.84, W 2.84"], "heights_over_the_clean_slab's_highest_atom_but_H_ang": [1.92], "largest_move_of_a_slab_atom_but_H_ang": 0.12, "bader_charge_e": 0.31, "atoms'_Hirshfeld_moments_muB": [0.0], "moment_of_the_cell_muB": 0.0, "work_function_eV": 4.53}}, "free_atom's_unpaired_electrons": {"r²SCAN+rVV10": 3.0, "RPBE": 3.0, "PBEsol": 3.0}, "bulk_metal_cohesive_energy_eV": {"r²SCAN+rVV10": 8.31, "RPBE": 7.48, "PBEsol": 8.93}, "clean_slab_in_r²SCAN+rVV10": {"work_function_eV": 4.98}, "other_runs": "Those of the lone adatom, the clean slab and the other references are in this pair's record of two atoms, and each smaller cluster's in its own.", "run_times": ["search for a cluster's structures on the learned potential PET-MAD-S v1.6.0 (101 atoms): 502 s on 8 vCPUs (AMD EPYC).", "search for a cluster's structures on the learned potential PET-OMat-S v1.0.0 (101 atoms): 291 s on 8 vCPUs (AMD EPYC).", "r²SCAN+rVV10 points of a first look at a cluster (first steps chosen on PET-MAD-S v1.6.0, corrected to them), in the DFT code, 6 runs (101 atoms): 245 to 309 s each on 8 vCPUs (AMD EPYC).", "r²SCAN+rVV10 points of a first look at a cluster (first steps chosen on PET-OMat-S v1.0.0, corrected to them), in the DFT code, 6 runs (101 atoms): 224 to 292 s each on 8 vCPUs (AMD EPYC).", "r²SCAN+rVV10 points that relax a cluster (first steps chosen on PET-OMat-S v1.0.0, corrected to them), in the DFT code (101 atoms): 415 s on 8 vCPUs (AMD EPYC).", "r²SCAN+rVV10 points that relax a cluster, with the search for lower states (first steps chosen on PET-OMat-S v1.0.0, corrected to them), in the DFT code (101 atoms): 3,264 s on 32 vCPUs (Intel Xeon).", "r²SCAN+rVV10 points that relax a cluster, with the search for lower states (first steps chosen on PET-MAD-S v1.6.0, corrected to them), in the DFT code (101 atoms): 888 s on 32 vCPUs (AMD EPYC).", "RPBE points that relax a cluster, with the search for lower states (first steps chosen on PET-OMat-S v1.0.0, corrected to them), in the DFT code (101 atoms): 946 s on 32 vCPUs (AMD EPYC).", "PBEsol points that relax a cluster, with the search for lower states (first steps chosen on PET-OMat-S v1.0.0, corrected to them), in the DFT code (101 atoms): 493 s on 32 vCPUs (AMD EPYC).", "r²SCAN+rVV10 single points of a cluster lifted off its slab, with the search for lower states, in the DFT code, 2 runs (5 atoms): 644 to 779 s each on 8 vCPUs (AMD EPYC).", "RPBE points that relax a cluster, with the search for lower states (first steps chosen on PET-MAD-S v1.6.0, corrected to them), in the DFT code (101 atoms): 359 s on 32 vCPUs (AMD EPYC).", "PBEsol points that relax a cluster, with the search for lower states (first steps chosen on PET-MAD-S v1.6.0, corrected to them), in the DFT code (101 atoms): 280 s on 32 vCPUs (AMD EPYC)."]}